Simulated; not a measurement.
{"material": "Immm V₃B₄(110) on F-43m CdTe(100)", "family": "metals on semiconductors and insulators", "design": {"substrate": "CdTe", "film": "V3B4", "fit": 1}, "method": "One abrupt interface between two stoichiometric slabs in vacuum, at 0 K, with the film strained to the substrate. Indices are on the axes of each space group's standard setting. Each crystal was relaxed beforehand in r²SCAN+rVV10 in VASP. The learned potential PET-MAD ranked its faces and endings, and with D3 chose the arrangement, and but for magnetic metals and some other magnets set the film's thinning and inner displacements and each slab's far face, which DFT holds as they are. r²SCAN+rVV10 in our DFT code (PAW, 480 eV, dipole correction) relaxed up to 6 Å on each side of the interface, and the same atoms of each slab alone, for up to three pairs of endings. The values are those of the pair with the highest work of separation less the cost of its two cuts, which is the potential's less what the bare slabs gain in DFT. Band edges are those of the unstrained bulk crystals in HSE06, plus any spin–orbit shift from r²SCAN in VASP, lined up by the atoms' potentials in each slab's middle, and followed to the interface along any field there.", "check_against_measurements": {"summary": "The barriers were compared with published measurements on 249 pairs, whatever face was measured and with a pair's two barriers related by its measured gap, and were 0.45 eV off for electrons and 0.53 for holes (root mean square), with the largest misses on wide gaps. Their differences between two substrates under one metal beat predicting none, though for electrons only narrowly without the gaps of over 5 eV, but those between two metals on one substrate didn't: they were 0.44 eV off against 0.38, though 70% of those measured at 0.2 eV or more had the right sign. The works were compared with those of 62 pairs, mostly from liquid drops on ceramics or glass and then raised by 28% (the median by which the solid metals' calculated surface energies exceed their liquids' measured surface tensions), and were 0.76 J/m² too high on average, most of all on nitrides, SiC and diamond, and their differences were worse than predicting none (1.04 against 0.54 J/m²). The dipole is unchecked. Where two metals' barriers were calculated to differ by 0.65 eV or more, the measured difference was typically a third of that, so a ranking of metals is the calculation's, and may not hold in real contacts. The 25 electron barriers that were calculated at 0.6 eV or less, with 1.5 eV or more for holes, were 0.5 eV too low on average. About a fifth of the library was added after this comparison: most of its magnets, ordered alloys and semimetals, every crystal of over 24 atoms, and those with Pr, Nd or a noble gas. Eleven electron barriers with those metals, seven of them Cr's, were then 0.77 eV off, or 0.43 without Cr on BN, which was 2.2 eV too low. Three more were stopped unfinished.", "properties": {"electron barrier": {"bar": "missed, with an error in a change of substrate of 0.63 eV, against a bar of 0.40 and 1.31 for predicting no change", "least_change_taken_as_resolved": "0.65 eV"}, "hole barrier": {"bar": "missed, with an error in a change of substrate of 0.80 eV, against a bar of 0.40 and 1.71 for predicting no change", "least_change_taken_as_resolved": "0.8 eV"}}, "failed": {"a barrier's change between two metals on one substrate": "an error of 0.44 eV, against a bar of 0.40 and 0.38 for predicting no change", "work of separation": "an error in a change of 1.04 J/m², against a bar of 0.45 and 0.54 for predicting no change"}}, "known_limit": "Against measurements of liquid metals on crystals with a gap, this method's works of separation did worse than predicting no change. They are those of ideal, clean faces, and can be many times the measured ones, above all on diamond, SiC and nitrides. Our DFT code often warns that a k-mesh, which is shifted off Γ, lacks the crystal's symmetry. For 107 bulk crystals with that warning, the HSE06 gaps were within 0.1 eV of VASP's. Its effect on the slabs is untested.", "warnings": ["Nothing tests how far the two crystals would react in time, or whether this interface could be grown. Other faces, endings or oxygen contents can give very different values."], "caution": "Some of these results are doubtful; see the notes after them.", "substrate": {"formula": "CdTe", "space_group": "F-43m", "lattice_lengths_A": [6.527, 6.527, 6.527], "face": "(100)", "cells_in_the_ending": 2, "outer_planes_before_relaxing": "Cd, Te₂ at 1.6 Å", "on_the_relaxed_bare_face": "each element's outermost atom lies at a depth of 0.0 Å for Cd and 0.0 Å for Te", "hse06_gap_eV": 1.29, "r2scan_rvv10_gap_without_spin_orbit_coupling_eV": 1.17, "spin_orbit_coupling_included": true, "bare_ionisation_energy_eV": 5.28, "bare_electron_affinity_eV": 3.99}, "film": {"formula": "V3B4", "space_group": "Immm", "lattice_lengths_A": [2.967, 3.022, 13.148], "face": "(110)", "cells_in_the_ending": 1, "outer_planes_before_relaxing": "V₂B₂, VB₂ at 1.1 Å, V₂B₂ at 2.1 Å", "on_the_relaxed_bare_face": "each element's outermost atom lies at a depth of 0.0 Å for B and 0.1 Å for V", "note": "The lattice lengths are the unstrained crystal's, and the bare levels the strained film's.", "bare_work_function_eV": 4.83}, "fit": "3 cells of V₃B₄(110) on 4 of CdTe(100), with [3-31] along [01-1], in 85.2 Å² and 161 atoms; the film is strained by +2.8% and −0.7% in the plane and +0.0% along its normal", "values": {"electron_barrier_eV": 0.28, "hole_barrier_eV": 1.01, "work_of_separation_J_per_m2": 1.24, "shortest_distance_across_A": 2.27, "interface_dipole_eV": 0.56}, "standard_errors": {"work_of_separation_J_per_m2": 0.12, "electron_barrier_eV": 0.19, "hole_barrier_eV": 0.19, "interface_dipole_eV": 0.67, "shortest_distance_across_A": 0.01}, "definitions": {"electron_barrier_eV": "The substrate's conduction edge less the Fermi level.", "hole_barrier_eV": "The Fermi level less the substrate's valence edge.", "work_of_separation_J_per_m2": "The energy to part the interface into two relaxed slabs, with the film still strained.", "shortest_distance_across_A": "The shortest distance between an atom of the substrate and one of the film.", "interface_dipole_eV": "How far joining raises the film's levels against the substrate's, from where a common vacuum level puts them.", "standard_errors": "Rough allowances for tied endings, a field in a slab, charge in r²SCAN's bands or a semimetal's gap on the k-mesh. They aren't statistical, and leave out the method's own error."}, "search": ["the learned potential PET-MAD, with D3's dispersion, relaxed 32 placings of 4 pairs of endings, and has a work of separation of 1.36 J/m² for this one", "CdTe(100) is made neutral by a partly filled outer plane, and ends, before relaxing and in 2 cells of its face, in Cd, Te₂ at 1.6 Å", "V₃B₄ ends, before relaxing and in one cell of its face, in V₂B₂, VB₂ at 1.1 Å, V₂B₂ at 2.1 Å"], "other_endings": ["in the same DFT with CdTe ending in Te, Cd₂ at 1.6 Å, which ranks 0.01 J/m² behind: electron barrier 0.65 eV, hole barrier 0.64 eV, dipole −0.78 eV and work of separation 1.48 J/m², with a bare ionisation energy of 6.25 eV for CdTe and B–Te nearest across (its joined cell's furthest atom, of Cd, moved 1.77 Å; less sure, for a rearranged joined cell)", "in the same DFT with CdTe ending in Te, Cd₂ at 1.6 Å and V₃B₄ ending in VB₂, V₂B₂ at 1.1 Å, VB₂ at 2.1 Å, which ranks 0.31 J/m² behind: electron barrier 0.46 eV, hole barrier 0.83 eV, dipole −0.82 eV and work of separation 1.18 J/m², with a bare ionisation energy of 6.25 eV for CdTe, a bare work function of 4.60 eV for V₃B₄ and B–Te nearest across (its joined cell's furthest atom, of Te, moved 1.13 Å)", "another pair of endings ties with the first, in this ranking or in the potential's alone, so its values could have come first"], "bonding": "shortest distance across 2.27 Å (B–Te, the film's atom first); contacts within 1.17 times their covalent radii and 0.7 Å of both atoms' shortest: B–Te 2.3 per nm² at 2.27–2.32 Å, B–Cd 2.3 per nm² at 2.35–2.61 Å, V–Te 8.2 per nm² at 2.63–3.36 Å, V–Cd 5.9 per nm² at 2.72–3.19 Å", "structure": {"cell_A": [[0.0, 9.23, 0.0], [-9.23, 0.0, 0.0], [0.0, 0.0, 44.8]], "symbols": "Cd Te Te Cd Cd Te Te Cd Cd Te Te Cd Cd Te Te Cd Cd Te Te Cd Cd Te Te Cd Cd Te Te Cd Cd Te Te Cd Cd Te Te Cd Cd Te Te Cd Cd Te Te Cd Cd Te Te Cd Cd Te Te Cd Cd Te Te Cd V B B V V B B V B B V V B B V B B V V B B V B B V V B B V B B V V B B V B B V V B B V B B V V B B V B B V V B B V B B V V B B V B B V V B B V B B V V B B V B B V V B B V B B V V B B V B B V V B B V B B V V B B", "substrate_atoms": 56, "positions_from_the_learned_potential_A": [[-6.93, 2.3, 6.68], [-0.32, 2.31, 6.71], [-8.91, 6.92, 6.71], [-4.61, 4.62, 8.39], [-9.23, 4.62, 8.39], [-6.92, 4.6, 10.04], [-2.31, 4.63, 10.04], [-2.31, 6.92, 11.66], [-2.31, 2.31, 11.66], [0.0, 2.31, 13.3], [-0.0, 6.92, 13.3], [-0.0, 0.0, 14.93], [0.0, 4.62, 14.93], [-6.92, 4.62, 16.56], [-2.31, 4.62, 16.56], [-2.31, 6.92, 18.19], [-2.31, 2.31, 18.19], [-0.0, 2.31, 19.82], [-0.0, 6.92, 19.82], [-0.0, 0.0, 21.45], [0.0, 4.62, 21.45], [-6.89, 4.43, 23.1], [-2.29, 4.78, 23.11], [-7.09, 2.25, 25.05], [-6.75, 6.86, 24.44], [-1.07, 0.91, 26.65], [-8.98, 6.78, 26.26], [-8.64, 3.66, 26.89], [-2.31, 6.92, 6.68], [-4.94, 6.93, 6.71], [-4.3, 2.31, 6.71], [-9.23, 0.0, 8.39], [-4.62, 0.0, 8.39], [-2.31, 9.22, 10.04], [-6.92, 0.01, 10.04], [-6.92, 2.31, 11.66], [-6.92, 6.92, 11.66], [-4.62, 6.92, 13.3], [-4.62, 2.31, 13.3], [-4.62, 4.62, 14.93], [-4.62, 0.0, 14.93], [-2.31, 0.0, 16.56], [-6.92, 0.0, 16.56], [-6.92, 2.31, 18.19], [-6.92, 6.92, 18.19], [-4.62, 6.92, 19.82], [-4.62, 2.31, 19.82], [-4.62, 4.62, 21.45], [-4.62, 0.0, 21.45], [-2.34, 9.08, 23.13], [-6.94, 0.09, 23.09], [-2.36, 6.88, 25.12], [-2.48, 2.33, 24.37], [-4.81, 7.27, 26.43], [-3.98, 3.8, 26.62], [-6.15, 0.52, 27.1], [-6.5, 0.63, 37.99], [-8.56, 1.51, 38.12], [-1.24, 5.76, 38.12], [-2.44, 9.21, 37.07], [-8.93, 8.87, 37.06], [-6.96, 7.75, 37.24], [-1.32, 7.24, 37.24], [-4.88, 8.23, 36.0], [-7.01, 9.14, 36.05], [-2.71, 7.29, 36.05], [-0.81, 7.63, 35.01], [-7.35, 7.24, 35.01], [-8.42, 0.02, 35.0], [-2.82, 8.7, 35.0], [-6.37, 0.49, 33.93], [-8.51, 1.42, 33.94], [-1.15, 5.71, 33.94], [-2.3, 9.12, 32.9], [-8.85, 8.74, 32.89], [-6.84, 7.66, 32.9], [-1.23, 7.12, 32.9], [-4.79, 8.14, 31.84], [-6.94, 9.07, 31.84], [-2.63, 7.2, 31.83], [-0.71, 7.55, 30.81], [-7.27, 7.15, 30.8], [-8.34, 9.17, 30.75], [-2.75, 8.61, 30.81], [-6.28, 0.4, 29.82], [-8.4, 1.33, 29.64], [-1.04, 5.63, 29.62], [-2.25, 9.01, 28.75], [-8.77, 8.62, 28.6], [-6.8, 7.61, 28.74], [-1.2, 7.1, 28.77], [-3.42, 6.78, 37.99], [-5.48, 7.67, 38.12], [-7.39, 2.68, 38.12], [-8.59, 6.13, 37.07], [-5.86, 5.79, 37.06], [-3.89, 4.67, 37.24], [-7.47, 4.16, 37.24], [-1.8, 5.16, 36.0], [-3.94, 6.07, 36.05], [-8.86, 4.21, 36.05], [-6.96, 4.55, 35.01], [-4.27, 4.16, 35.01], [-5.35, 6.17, 35.0], [-8.97, 5.62, 35.0], [-3.29, 6.64, 33.93], [-5.43, 7.57, 33.94], [-7.3, 2.63, 33.94], [-8.46, 6.04, 32.9], [-5.76, 5.66, 32.89], [-3.76, 4.59, 32.89], [-7.39, 4.04, 32.9], [-1.7, 5.06, 31.82], [-3.85, 5.99, 31.82], [-8.79, 4.12, 31.83], [-6.87, 4.48, 30.8], [-4.19, 4.07, 30.77], [-5.25, 6.09, 30.76], [-8.9, 5.54, 30.78], [-3.17, 6.58, 29.77], [-5.35, 7.5, 29.68], [-7.2, 2.56, 29.65], [-8.33, 5.97, 28.73], [-5.63, 5.61, 28.62], [-3.66, 4.56, 28.72], [-7.22, 4.04, 28.72], [-0.35, 3.7, 37.99], [-2.4, 4.59, 38.12], [-4.31, 8.84, 38.12], [-5.51, 3.06, 37.07], [-2.78, 2.71, 37.06], [-0.81, 1.6, 37.24], [-4.4, 1.09, 37.24], [-7.96, 2.08, 36.0], [-0.86, 2.99, 36.05], [-5.79, 1.14, 36.05], [-3.89, 1.47, 35.01], [-1.2, 1.09, 35.01], [-2.27, 3.1, 35.0], [-5.9, 2.54, 35.0], [-0.21, 3.56, 33.93], [-2.36, 4.5, 33.94], [-4.22, 8.79, 33.94], [-5.38, 2.97, 32.9], [-2.69, 2.58, 32.89], [-0.69, 1.51, 32.89], [-4.31, 0.97, 32.9], [-7.86, 1.98, 31.82], [-0.77, 2.91, 31.82], [-5.72, 1.05, 31.84], [-3.8, 1.4, 30.81], [-1.12, 0.99, 30.78], [-2.18, 3.02, 30.76], [-5.82, 2.46, 30.8], [-0.1, 3.49, 29.79], [-2.24, 4.41, 29.64], [-4.15, 8.7, 29.67], [-5.29, 2.84, 28.73], [-2.61, 2.46, 28.66], [-0.61, 1.51, 28.74], [-4.22, 0.92, 28.75]], "relaxed_positions_A": [[-6.93, 2.3, 6.68], [-0.32, 2.31, 6.71], [-8.91, 6.92, 6.71], [-4.61, 4.62, 8.39], [-9.23, 4.62, 8.39], [-6.92, 4.6, 10.04], [-2.31, 4.63, 10.04], [-2.31, 6.92, 11.66], [-2.31, 2.31, 11.66], [0.0, 2.31, 13.3], [0.0, 6.92, 13.3], [0.0, 0.0, 14.93], [0.0, 4.62, 14.93], [-6.92, 4.62, 16.56], [-2.31, 4.62, 16.56], [-2.31, 6.92, 18.19], [-2.31, 2.31, 18.19], [0.0, 2.31, 19.82], [0.0, 6.92, 19.82], [0.0, 0.0, 21.45], [0.0, 4.62, 21.45], [-6.9, 4.4, 23.05], [-2.3, 4.72, 23.07], [-7.15, 2.27, 25.05], [-6.88, 6.83, 24.41], [-1.0, 0.78, 26.67], [-9.12, 6.46, 26.16], [-8.68, 3.65, 26.96], [-2.31, 6.92, 6.68], [-4.94, 6.93, 6.71], [-4.3, 2.31, 6.71], [-9.23, 0.0, 8.39], [-4.62, 0.0, 8.39], [-2.31, 9.22, 10.04], [-6.92, 0.01, 10.04], [-6.92, 2.31, 11.66], [-6.92, 6.92, 11.66], [-4.62, 6.92, 13.3], [-4.62, 2.31, 13.3], [-4.62, 4.62, 14.93], [-4.62, 0.0, 14.93], [-2.31, 0.0, 16.56], [-6.92, 0.0, 16.56], [-6.92, 2.31, 18.19], [-6.92, 6.92, 18.19], [-4.62, 6.92, 19.82], [-4.62, 2.31, 19.82], [-4.62, 4.62, 21.45], [-4.62, 0.0, 21.45], [-2.33, 9.06, 23.12], [-6.94, 0.09, 23.09], [-2.48, 6.83, 25.07], [-2.53, 2.28, 24.43], [-4.92, 7.23, 26.36], [-3.93, 3.77, 26.6], [-6.2, 0.49, 27.11], [-6.5, 0.65, 38.03], [-8.56, 1.54, 38.16], [-1.23, 5.78, 38.16], [-2.43, 9.23, 37.1], [-8.93, 8.89, 37.1], [-6.96, 7.77, 37.28], [-1.32, 7.26, 37.28], [-4.88, 8.26, 36.04], [-7.01, 9.17, 36.08], [-2.71, 7.31, 36.08], [-0.81, 7.65, 35.05], [-7.35, 7.26, 35.05], [-8.42, 0.04, 35.03], [-2.82, 8.72, 35.03], [-6.36, 0.51, 33.97], [-8.51, 1.44, 33.97], [-1.14, 5.73, 33.97], [-2.3, 9.14, 32.94], [-8.84, 8.76, 32.93], [-6.84, 7.68, 32.93], [-1.23, 7.14, 32.93], [-4.78, 8.16, 31.86], [-6.93, 9.09, 31.87], [-2.63, 7.23, 31.86], [-0.71, 7.58, 30.84], [-7.26, 7.17, 30.83], [-8.34, 9.2, 30.8], [-2.75, 8.64, 30.84], [-6.28, 0.43, 29.83], [-8.39, 1.36, 29.67], [-1.05, 5.64, 29.64], [-2.23, 9.03, 28.78], [-8.77, 8.65, 28.68], [-6.81, 7.64, 28.75], [-1.2, 7.13, 28.79], [-3.42, 6.8, 38.03], [-5.48, 7.69, 38.16], [-7.39, 2.71, 38.16], [-8.59, 6.16, 37.1], [-5.85, 5.81, 37.1], [-3.88, 4.7, 37.28], [-7.47, 4.19, 37.28], [-1.8, 5.18, 36.04], [-3.93, 6.09, 36.08], [-8.86, 4.24, 36.08], [-6.96, 4.57, 35.05], [-4.27, 4.19, 35.05], [-5.34, 6.2, 35.03], [-8.97, 5.64, 35.03], [-3.29, 6.66, 33.97], [-5.43, 7.6, 33.97], [-7.3, 2.66, 33.97], [-8.45, 6.06, 32.94], [-5.76, 5.68, 32.93], [-3.76, 4.61, 32.92], [-7.39, 4.07, 32.93], [-1.7, 5.08, 31.85], [-3.85, 6.01, 31.86], [-8.79, 4.15, 31.86], [-6.87, 4.5, 30.83], [-4.18, 4.09, 30.8], [-5.25, 6.12, 30.79], [-8.9, 5.57, 30.81], [-3.17, 6.59, 29.8], [-5.35, 7.52, 29.69], [-7.19, 2.58, 29.67], [-8.34, 6.03, 28.75], [-5.64, 5.65, 28.66], [-3.68, 4.59, 28.75], [-7.24, 4.09, 28.76], [-0.35, 3.73, 38.03], [-2.4, 4.61, 38.16], [-4.31, 8.86, 38.16], [-5.51, 3.08, 37.1], [-2.78, 2.74, 37.1], [-0.81, 1.62, 37.28], [-4.39, 1.11, 37.28], [-7.95, 2.1, 36.04], [-0.86, 3.01, 36.08], [-5.79, 1.16, 36.08], [-3.88, 1.49, 35.05], [-1.19, 1.11, 35.05], [-2.27, 3.12, 35.03], [-5.89, 2.57, 35.03], [-0.21, 3.59, 33.97], [-2.35, 4.52, 33.97], [-4.22, 8.81, 33.97], [-5.38, 2.99, 32.93], [-2.68, 2.6, 32.93], [-0.69, 1.53, 32.92], [-4.31, 0.99, 32.93], [-7.85, 2.01, 31.85], [-0.77, 2.94, 31.85], [-5.71, 1.08, 31.87], [-3.8, 1.42, 30.83], [-1.11, 1.01, 30.81], [-2.18, 3.04, 30.79], [-5.82, 2.49, 30.82], [-0.11, 3.52, 29.81], [-2.23, 4.43, 29.65], [-4.13, 8.7, 29.67], [-5.28, 2.88, 28.73], [-2.62, 2.49, 28.67], [-0.61, 1.54, 28.76], [-4.22, 0.94, 28.76]], "largest_force_eV_per_A": 0.015}, "notes_on_the_results": {"warnings": ["CdTe's bare levels, and so the dipole, are those of its partly filled plane, and may be far from a real surface's. So may the line-up, where the crystals hardly bond.", "The joined cell has rearranged, moving an atom of Cd in CdTe by 1.9 Å, and another search could end elsewhere.", "The crystals have begun to react or mix, and the values include that. These atoms have lost at least half of their shortest bonds to their own crystal, and are bonded to the other: 1 Te of CdTe (from Cd to B) and 1 Cd of CdTe (from Te to B).", "Alone, the slab of CdTe has rearranged, moving an atom of Cd by 1.5 Å. Its bare levels are that slab's, and the work is measured against it."]}, "run_times": ["structure search with the learned potential PET-MAD and D3 (161 atoms): 306 s on 16 vCPUs (AMD EPYC).", "r²SCAN+rVV10 potentials and edges of a bulk crystal in our DFT code (2 atoms): 4 s on 16 vCPUs (AMD EPYC).", "HSE06 band edges of a bulk crystal in our DFT code (2 atoms): 9 s on 16 vCPUs (AMD EPYC).", "r²SCAN+rVV10 relaxation of a slab in our DFT code, 7 runs (56 to 161 atoms): 41 to 558 s each on 16 vCPUs (AMD EPYC, Intel Xeon).", "r²SCAN+rVV10 single point of a slab in our DFT code, 7 runs (56 to 161 atoms): 45 to 727 s each on 16 vCPUs (AMD EPYC, Intel Xeon)."]}